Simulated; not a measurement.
{"reaction": "Pt(CH3O)(CH3)2Cp + CH3OH → Pt(CH3O)2(CH3)Cp + CH4", "what": "Protolysis in the gas: the CH3O of CH3OH takes the place of CH3 on Pt, and that leaves with its H.", "abbreviations": {"Cp": "cyclopentadienyl, C5H5"}, "about": "One reaction of two uncharged molecules in the gas. The first is a precursor for atomic layer or chemical vapour deposition, a fragment of one or the product of its earlier exchanges, and the other a co-reactant, etchant, by-product or radical that it may meet. Such reactions run where doses overlap, and are only analogues of those on a surface. The reaction was listed by rule, so the same pair may react faster in another way, and its molecules may never have been made. Each is taken as a monomer, though some, such as BH3 and many of Al's, dimerise. Formulas show which atoms are joined, and no multiple bonds.", "method": {"program": "PySCF 2.15.1, in Gaussian basis sets with density fitting. Elements beyond Kr have scalar-relativistic core potentials, and lighter ones no relativity.", "search": "The learned potential OrbMol-v2 searched each molecule's shapes, conformers and spins. It sought the path from random guesses with the bonds half made, and by drawing the free molecules together, and followed each saddle down on both sides. Isomers of one complex are taken to interconvert freely.", "structures": "The lowest few forms of each molecule and the lowest path's saddles were relaxed in ωB97X-D3(BJ), in def2-TZVP with def2-SVP on C and H. So were that path's intermediates, and the reactants' complex and the deepest one where the potential binds them by over 34 kJ/mol, in one whole spin. That functional also gave the harmonic vibrations (by finite differences), the dipoles, the Mayer bond orders and the Hirshfeld charges, whose free atoms are spherical, spin-restricted Hartree–Fock ones.", "energies": "Single points on those structures in def2-TZVPD, with no counterpoise correction. ωB97M-V is the main method, and each molecule has the spin that is lowest in it. Open shells are unrestricted, and so is a singlet saddle, pair's complex or molecule with a partly filled d shell, where ωB97X-D3(BJ) finds that lower. Those states were tested for stability only in that functional, from which the others start. The d⁰ molecules of Cr, Ru and Os were tested too, unless a doubt says otherwise, but are taken as open shells only where all four functionals prefer that by 8 kJ/mol or more, since exact exchange favours it. Other singlet molecules are restricted and untested. r²SCAN has no exact exchange, and usually puts barriers too low. Spin–orbit coupling is left out, but for the levels of free O, OH and halogen atoms, which are from separate first-order PBE0 runs in our DFT code.", "thermal_terms": "Ideal gases at 1 bar, of rigid rotors with unscaled harmonic vibrations, each in one conformer. The entropy of modes under about 100 cm⁻¹ is damped by Grimme's formula. All the methods share these terms.", "rates": "Transition-state theory from the free reactants over each saddle, with Eckart's tunnelling. That is in series with their meeting, as hard spheres 5 Å across, and with the products' parting, by detailed balance with such a meeting (or for a single product, with its falling apart at kT/h). They're forward rates, in the limit of high pressure, with any complex in a steady state. An error of 10 kJ/mol changes one eightfold at 300 °C. The shared entropies' error can be tenfold too, and isn't in the spread."}, "known_errors": ["Against measurements on small molecules, ωB97M-V missed three of our five marks. Its reaction enthalpies are off by 7 kJ/mol on average (8%) in 27 cases with no transition metal, which passed, and by 20 (24%) in 14 with one, which missed. Its 16 rates of abstraction are off threefold on average, which passed. Its 12 other rates are off twentyfold, and their changes between like cases by 106%, which missed. The worst are its only two of transition metals: Ti(NMe2)4 with NH3 is ten million times too slow, for no known reason, and Fe(CO)4 with H2, which changes spin, 20,000 times too fast. Its 20 activation energies are off by 7 kJ/mol (42%), which missed. In that order CCSD(T), which lacks that Ti case, is off by 6%, 16%, elevenfold, eightfold and 21%. Four more cases have no calculated rate. Nearly all the rates are of silanes and germanes, and none is of Mo, W, Ru, Rh or Ir, nor of an exchange between centres, a silylation, an addition to an oxo or a transfer of O.", "In 47 random cases with a rate, most of them small, a separate search from other random starts gave one over ten times higher in 1 (2%), by 300,000 times, and over ten times lower in 2.", "DFT refines only the potential's lowest saddle for a stage, unless that fails. "], "molecules": {"Pt(CH3O)(CH3)2Cp": {"spin": "singlet", "reacting_bonds": ["Pt–C 2.05 Å, order 0.94"], "charges_e": ["Pt +0.54"], "dipole_D": 3.4, "symmetry_number": 1}, "CH3OH": {"spin": "singlet", "reacting_bonds": ["H–O 0.96 Å, order 0.98"], "dipole_D": 1.78, "symmetry_number": 1}, "Pt(CH3O)2(CH3)Cp": {"spin": "singlet", "reacting_bonds": ["Pt–O 1.98 Å, order 0.73"], "charges_e": ["Pt +0.60"], "dipole_D": 4.81, "symmetry_number": 1}, "CH4": {"spin": "singlet", "reacting_bonds": ["H–C 1.10 Å, order 1.00"], "dipole_D": 0.0, "symmetry_number": 12}}, "reaction_enthalpy_at_298_K_kJ_mol": {"ωB97M-V": 33.6, "PW6B95-D3(BJ)": 26.8, "PBE0-D3(BJ)": 32.5, "r²SCAN-D4": 15.5, "range": "18.1 kJ/mol, 67% of their mean size", "signs": "agree"}, "of_which_zero_point_kJ_mol": -3.9, "reaction_entropy_at_298_K_J_mol_K": -35.8, "ωB97M-V_reaction_free_energy_at_1_bar_kJ_mol": {"100 °C": 47.0, "200 °C": 50.6, "300 °C": 54.2, "400 °C": 57.8}, "paths": [{"whole_spin": "singlet", "tries": 200, "path": "The lowest found. A lower one may exist.", "stages": [{"saddle_between": "the reactants' complex and the products' complex, by descents on the potential, whose saddle is like this one", "imaginary_mode_cm-1": "1023i", "enthalpy_over_the_free_reactants_at_298_K_kJ_mol": {"ωB97M-V": 161.3, "PW6B95-D3(BJ)": 162.1, "PBE0-D3(BJ)": 146.1, "r²SCAN-D4": 126.2, "range": "35.9 kJ/mol, 24% of their mean size", "signs": "agree"}, "of_which_zero_point_kJ_mol": -8.8, "entropy_at_298_K_J_mol_K": -166.1, "parting": ["Pt–C 2.27 Å, order 0.53", "H–O 1.40 Å, order 0.29"], "forming": ["Pt–O 2.13 Å, order 0.41", "H–C 1.30 Å, order 0.53"], "other_bonds_between_the_two": ["Pt–H 1.85 Å, order 0.14"], "charge_on_the_first_reactants_atoms_e": 0.17, "structure_Å": "Pt 0.00 0.00 0.00; C 0.81 -0.48 -1.77; H 1.33 0.42 -2.11; H -0.03 -0.75 -2.43; H 1.50 -1.33 -1.65; C 1.98 -0.30 1.07; H 2.63 0.42 1.61; H 2.62 -0.94 0.46; H 1.48 -0.88 1.86; C -1.84 1.50 -1.58; H -2.90 1.65 -1.84; H -1.27 1.38 -2.52; H -1.47 2.41 -1.08; O -1.76 0.35 -0.76; C 0.28 -3.26 1.83; H 0.95 -3.99 2.29; C -0.72 -2.47 2.56; H -0.90 -2.52 3.63; C -1.39 -1.68 1.67; H -2.22 -1.01 1.88; C -0.80 -1.88 0.31; H -1.52 -2.03 -0.50; C 0.23 -2.94 0.52; H 0.85 -3.36 -0.28; C 0.56 2.78 0.87; H -0.51 3.04 0.78; H 1.15 3.72 0.80; H 0.71 2.37 1.89; O 0.97 1.89 -0.13; H 1.60 0.80 0.48"}], "lowest_complexes_found": [{"what": "the reactants' complex", "enthalpy_over_the_free_reactants_at_298_K_kJ_mol": {"ωB97M-V": -45.0, "PW6B95-D3(BJ)": -40.3, "PBE0-D3(BJ)": -44.3, "r²SCAN-D4": -43.7, "range": "4.7 kJ/mol, 11% of their mean size", "signs": "agree"}, "entropy_at_298_K_J_mol_K": -149.0, "parting": ["Pt–C 2.05 Å, order 0.94", "H–O 0.99 Å, order 0.90"], "forming": ["Pt–O 3.48 Å, order 0.06", "H–C 3.12 Å, order 0.00"], "charge_on_the_first_reactants_atoms_e": 0.11}]}], "rates": {"°C": [100, 200, 300, 400], "log10_rate_constant_cm3_per_molecule_and_s": {"ωB97M-V": [-37.4, -32.6, -29.5, -27.2], "PW6B95-D3(BJ)": [-37.5, -32.7, -29.5, -27.3], "PBE0-D3(BJ)": [-35.3, -30.9, -28.1, -26.0], "r²SCAN-D4": [-32.5, -28.8, -26.3, -24.5], "range": [5.0, 3.9, 3.2, 2.8]}, "ωB97M-V_log10_chance_per_collision": [-28.0, -23.3, -20.2, -17.9], "ωB97M-V_limited_at_300_°C_by": "a saddle", "ωB97M-V_tunnelling_factor_at_the_highest_saddle": [2.1, 1.6, 1.3, 1.2]}, "doubts": ["Some of these results are doubtful; see the notes after them."], "notes_on_the_results": {"doubts": ["On the potential the singlet saddle's descent towards the products stops in a strained form, about 96 kJ/mol over them. The way between the two wasn't sought, so the barrier may be higher."]}, "run_times": ["search over shapes, conformers and spins, with the learned potential OrbMol-v2, 3 runs (5 to 24 atoms): 9 to 224 s each on 4 vCPUs (AMD EPYC, Intel Xeon).", "ωB97X-D3(BJ) relaxations and vibrations, and single points in four functionals, in PySCF, 2 runs (24 to 25 atoms): 2,709 to 6,714 s each on 8 vCPUs (AMD EPYC).", "ωB97X-D3(BJ) relaxations and vibrations, and single points in four functionals, in PySCF, 2 runs (5 to 6 atoms): 15 to 31 s each on 4 vCPUs (AMD EPYC).", "search over shapes, conformers and spins, with the learned potential OrbMol-v2 (25 atoms): 99 s on 16 vCPUs (Intel Xeon).", "search for a reaction's path, with the learned potential OrbMol-v2, 2 runs (30 atoms): 1,852 to 2,034 s each on 16 vCPUs (AMD EPYC).", "ωB97X-D3(BJ) saddle search and vibrations, and single points in four functionals, in PySCF (30 atoms): 2,551 s on 16 vCPUs (Intel Xeon).", "ωB97X-D3(BJ) relaxation of a complex, its vibrations, and single points in four functionals, in PySCF (30 atoms): 3,218 s on 16 vCPUs (AMD EPYC)."]}